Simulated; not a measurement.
{"series": "Competing phases: perovskite CaTiO₃ with 1 La for Ca in 8 formula units, made neutral, with its cations in a quasi-random order, stress-free", "what_changes": "what makes it neutral", "about": "These values are gathered from the members' own records, and the series may have further members that aren't given here. A pair of members is compared in the methods that have both. The methods disagree on it if two put it in opposite orders, each by more than any stated margin, and it's otherwise too close to tell if one is within that margin. Signs are counted likewise. A percentage is null where the mean size is within the margin. Agreement between methods doesn't show that they're right.", "quantities": [{"quantity": "its energy over the compounds into which it could split, in meV per formula unit", "methods_and_checks": ["DFT in VASP at 0 K, in small ordered cells, from structures that the learned potential PET-MAD proposed. Each functional has its own relaxations, but for HSE06, which is on the r²SCAN+rVV10 structures. For such cells it has no check against measurements. A doped cell is one arrangement in one shape of cell, either of which can decide the sign of a change."], "members": [{"member": "1 Al for Ti", "r²SCAN+rVV10": 33.3, "PBEsol": 25.4, "LDA": 31.9, "HSE06": 24.3}, {"member": "1 Ga for Ti", "r²SCAN+rVV10": 16.3, "PBEsol": 8.0, "LDA": 13.3, "HSE06": 6.5}, {"member": "1 Sc for Ti", "r²SCAN+rVV10": 30.5, "PBEsol": 23.7, "LDA": 30.4, "HSE06": 21.1}], "agreement": {"margin": 1.5, "all methods": {"on_each_member's_sign": {"agree": 3, "disagree": 0}, "on_each_pair's_order": {"agree": 2, "disagree": 0, "too_close_to_tell": 1}}, "PBEsol against r²SCAN+rVV10": {"on_each_member's_sign": {"agree": 3, "disagree": 0}, "on_each_pair's_order": {"agree": 3, "disagree": 0}, "mean_difference": -7.67, "mean_absolute_difference_as_percent_of_the_mean_size": 28.7, "mean_absolute_difference_in_changes_between_members_as_percent_of_their_mean_size": 8.8}, "LDA against r²SCAN+rVV10": {"on_each_member's_sign": {"agree": 3, "disagree": 0}, "on_each_pair's_order": {"agree": 2, "disagree": 0, "too_close_to_tell": 1}, "mean_difference": -1.5, "mean_absolute_difference_as_percent_of_the_mean_size": 5.6, "mean_absolute_difference_in_changes_between_members_as_percent_of_their_mean_size": 17.1}, "HSE06 against r²SCAN+rVV10": {"on_each_member's_sign": {"agree": 3, "disagree": 0}, "on_each_pair's_order": {"agree": 3, "disagree": 0}, "mean_difference": -9.4, "mean_absolute_difference_as_percent_of_the_mean_size": 35.2, "mean_absolute_difference_in_changes_between_members_as_percent_of_their_mean_size": 4.7}}}]}